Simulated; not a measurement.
{"material": "Cmc2₁ SrBi₂Ta₂O₉(100) on F-43m BeTe(100)", "family": "junctions of semiconductors and insulators", "design": {"substrate": "BeTe", "film": "SrBi2Ta2O9", "fit": 1}, "method": "One abrupt interface between two stoichiometric slabs in vacuum, at 0 K, with the film strained to the substrate. Indices are on the axes of each space group's standard setting. Each crystal was relaxed beforehand in r²SCAN+rVV10 in VASP. The learned potential PET-MAD ranked its faces and endings, and with D3 chose the arrangement, and but for magnetic metals and some other magnets set the film's thinning and inner displacements and each slab's far face, which DFT holds as they are. r²SCAN+rVV10 in our DFT code (PAW, 480 eV, dipole correction) relaxed up to 6 Å on each side of the interface, and the same atoms of each slab alone, for up to three pairs of endings. The values are those of the pair with the highest work of separation less the cost of its two cuts, which is the potential's less what the bare slabs gain in DFT. Band edges are those of the unstrained bulk crystals in HSE06, plus any spin–orbit shift from r²SCAN in VASP, lined up by the atoms' potentials in each slab's middle, and followed to the interface along any field there.", "check_against_measurements": {"summary": "The valence offsets were compared with published measurements on 103 pairs, whatever face was measured, and the conduction offsets on 40, many of them derived from measured gaps. They were 0.91 and 0.93 eV off (root mean square). Half of the valence offsets were within 0.38 eV, but 19 missed by over 1 eV, and the worst by 3.9 eV. Sorted afterwards, those with a face that is said to be made neutral by a partly filled plane, or with a warning of a field, did no better than predicting no change, and those with a gap of over 6 eV were about 1.2 eV off. The work and the dipole are unchecked. About a fifth of the library was added after this comparison: most of its magnets, ordered alloys and semimetals, every crystal of over 24 atoms, and those with Pr, Nd or a noble gas.", "properties": {"valence offset": {"bar": "missed, with a mean error in a change of 0.92 eV, against a bar of 0.35 and 1.76 for predicting no change", "least_change_taken_as_resolved": "0.95 eV"}, "conduction offset": {"bar": "missed, with a mean error in a change of 0.70 eV, against a bar of 0.35 and 1.42 for predicting no change", "least_change_taken_as_resolved": "0.95 eV"}}}, "known_limit": "Our DFT code often warns that a k-mesh, which is shifted off Γ, lacks the crystal's symmetry. For 107 bulk crystals with that warning, the HSE06 gaps were within 0.1 eV of VASP's. Its effect on the slabs is untested.", "warnings": ["Only those faces of SrBi₂Ta₂O₉ that have small cells were tried, so it may have one of lower energy.", "Nothing tests how far the two crystals would react in time, or whether this interface could be grown. Other faces, endings or oxygen contents can give very different values."], "caution": "Some of these results are doubtful; see the notes after them.", "substrate": {"formula": "BeTe", "space_group": "F-43m", "lattice_lengths_A": [5.645, 5.645, 5.645], "face": "(100)", "cells_in_the_ending": 2, "outer_planes_before_relaxing": "Te, Be₂ at 1.4 Å, Te₂ at 2.8 Å", "on_the_relaxed_bare_face": "each element's outermost atom lies at a depth of 0.0 Å for Te and 1.7 Å for Be", "hse06_gap_eV": 2.38, "r2scan_rvv10_gap_without_spin_orbit_coupling_eV": 2.3, "spin_orbit_coupling_included": true, "bare_ionisation_energy_eV": 6.4, "bare_electron_affinity_eV": 4.02}, "film": {"formula": "SrBi2Ta2O9", "space_group": "Cmc2_1", "lattice_lengths_A": [24.755, 5.533, 5.518], "face": "(100)", "cells_in_the_ending": 1, "outer_planes_before_relaxing": "O₂, Bi₂ at 1.3 Å, O₂ at 2.3 Å (the cut goes through a plane of O₄, and leaves it partly filled, with O₂)", "on_the_relaxed_bare_face": "each element's outermost atom lies at a depth of 0.0 Å for O, 1.1 Å for Bi, 4.2 Å for Ta and 6.2 Å for Sr", "note": "The lattice lengths are the unstrained crystal's, and the bare levels the strained film's.", "hse06_gap_eV": 3.74, "r2scan_rvv10_gap_without_spin_orbit_coupling_eV": 2.9, "spin_orbit_coupling_included": true, "bare_ionisation_energy_eV": 8.66, "bare_electron_affinity_eV": 4.92}, "fit": "1 cell of SrBi₂Ta₂O₉(100) on 2 of BeTe(100), with [010] along [001], in 31.9 Å² and 84 atoms; the film is strained by +2.3% and +2.0% in the plane and −1.4% along its normal", "values": {"valence_offset_eV": -3.32, "conduction_offset_eV": -1.97, "work_of_separation_J_per_m2": 1.71, "shortest_distance_across_A": 1.55, "interface_dipole_eV": -1.07, "alignment": "staggered (type II), with the lower conduction edge in SrBi₂Ta₂O₉ and the higher valence edge in BeTe"}, "standard_errors": {"work_of_separation_J_per_m2": 0.04, "valence_offset_eV": 0.11, "conduction_offset_eV": 0.11, "interface_dipole_eV": 0.38, "shortest_distance_across_A": 0.03}, "definitions": {"valence_offset_eV": "The film's valence edge less the substrate's.", "conduction_offset_eV": "The film's conduction edge less the substrate's.", "work_of_separation_J_per_m2": "The energy to part the interface into two relaxed slabs, with the film still strained.", "shortest_distance_across_A": "The shortest distance between an atom of the substrate and one of the film.", "interface_dipole_eV": "How far joining raises the film's levels against the substrate's, from where a common vacuum level puts them.", "standard_errors": "Rough allowances for tied endings, a field in a slab, charge in r²SCAN's bands or a semimetal's gap on the k-mesh. They aren't statistical, and leave out the method's own error."}, "search": ["the learned potential PET-MAD, with D3's dispersion, relaxed 32 placings of 2 pairs of endings, and has a work of separation of 1.73 J/m² for this one", "BeTe(100) is made neutral by a partly filled outer plane, and ends, before relaxing and in 2 cells of its face, in Te, Be₂ at 1.4 Å, Te₂ at 2.8 Å", "SrBi₂Ta₂O₉ ends, before relaxing and in one cell of its face, in O₂, Bi₂ at 1.3 Å, O₂ at 2.3 Å (the cut goes through a plane of O₄, and leaves it partly filled, with O₂)"], "other_endings": ["in the same DFT with BeTe ending in Be, Te₂ at 1.4 Å, Be₂ at 2.8 Å, which ranks 0.01 J/m² behind: valence offset −3.10 eV, conduction offset −1.75 eV, dipole −0.32 eV and work of separation 1.63 J/m², with a bare ionisation energy of 5.87 eV for BeTe and O–Be nearest across (its joined cell's furthest atom, of Bi, moved 1.51 Å; less sure, for a rearranged joined cell and a rearranged bare slab)", "another pair of endings ties with the first, in this ranking or in the potential's alone, so its values could have come first"], "bonding": "shortest distance across 1.55 Å (O–Be, the film's atom first); contacts within 1.17 times their covalent radii and 0.7 Å of both atoms' shortest: O–Be 6.3 per nm² at 1.55–1.57 Å, Bi–Te 6.3 per nm² at 2.89–3.03 Å", "structure": {"cell_A": [[3.992, 3.992, 0.0], [-3.992, 3.992, 0.0], [0.0, 0.0, 57.6]], "symbols": "Te Be Be Te Te Be Be Te Te Be Be Te Te Be Be Te Te Be Be Te Te Be Be Te Te Be Be Te O O Bi Bi O O Ta Ta O O O O Sr Sr O O O O O O Ta Ta O O Bi Bi O O O O Bi Bi O O Ta Ta O O O O Sr Sr O O O O Ta Ta O O O O Bi Bi O O", "substrate_atoms": 28, "positions_from_the_learned_potential_A": [[-1.99, 3.98, 6.51], [-3.44, 3.99, 8.26], [-0.55, 3.99, 8.27], [0.0, 5.99, 9.52], [-0.0, 2.0, 9.52], [2.0, 2.02, 10.94], [2.0, 5.96, 10.94], [-2.0, 3.99, 12.34], [2.0, 3.99, 12.34], [0.0, 0.0, 13.75], [-0.0, 3.99, 13.75], [-0.0, 5.99, 15.17], [-0.0, 2.0, 15.17], [2.0, 2.0, 16.58], [-2.0, 2.0, 16.58], [-2.0, 3.99, 17.99], [2.0, 3.99, 17.99], [0.0, 0.0, 19.4], [-0.0, 3.99, 19.4], [0.0, 5.99, 20.82], [-0.01, 1.99, 20.77], [-2.04, 5.91, 22.2], [-1.96, 2.08, 22.22], [-1.97, 4.01, 23.75], [1.99, 3.98, 23.45], [-0.22, 7.71, 25.05], [0.36, 4.09, 25.21], [-0.09, 1.9, 25.96], [-2.51, 5.26, 51.09], [-0.91, 2.87, 51.09], [-0.93, 4.58, 49.98], [-0.22, 1.3, 49.97], [0.81, 2.75, 48.71], [-2.38, 3.55, 48.71], [1.26, 3.07, 46.9], [-2.7, 3.09, 46.9], [1.18, 5.13, 46.95], [-0.78, 7.16, 46.94], [-2.72, 5.14, 46.48], [-0.79, 3.08, 46.48], [-0.71, 1.06, 44.87], [-0.7, 5.07, 44.87], [-2.96, 3.0, 44.87], [1.34, 3.34, 44.87], [-0.79, 3.05, 43.16], [-2.7, 5.14, 43.18], [3.22, 3.22, 42.82], [1.12, 5.13, 42.8], [-2.7, 3.08, 42.81], [1.28, 3.07, 42.81], [-2.6, 3.46, 40.97], [0.92, 2.95, 40.97], [-0.29, 0.97, 40.0], [-0.56, 4.7, 39.98], [-0.53, 7.04, 38.81], [1.33, 4.93, 38.8], [-0.66, 2.92, 38.73], [-2.53, 5.05, 38.73], [-2.56, 2.71, 37.55], [1.71, 2.97, 37.54], [2.91, 4.95, 36.56], [-0.6, 5.45, 36.56], [-0.71, 1.08, 34.72], [-0.71, 5.08, 34.72], [-0.88, 3.13, 34.73], [1.22, 1.23, 34.71], [-0.7, 7.14, 34.35], [1.21, 5.04, 34.37], [1.28, 3.06, 32.67], [-2.69, 3.08, 32.67], [-0.97, 5.0, 32.66], [-0.66, 1.34, 32.66], [1.21, 5.08, 31.05], [-0.74, 7.14, 30.97], [-0.69, 5.06, 30.64], [-0.72, 1.08, 30.65], [-2.77, 5.16, 30.56], [-0.81, 3.13, 30.62], [-0.43, 5.42, 28.79], [2.75, 4.93, 28.82], [1.93, 2.91, 27.77], [1.39, 6.37, 27.61], [0.99, 4.59, 26.54], [-0.47, 6.84, 26.29]], "relaxed_positions_A": [[-1.99, 3.98, 6.51], [-3.44, 3.99, 8.26], [-0.55, 3.99, 8.27], [0.0, 5.99, 9.52], [-0.0, 2.0, 9.52], [2.0, 2.02, 10.94], [2.0, 5.96, 10.94], [-2.0, 3.99, 12.34], [2.0, 3.99, 12.34], [0.0, 0.0, 13.75], [0.0, 3.99, 13.75], [0.0, 5.99, 15.17], [0.0, 2.0, 15.17], [2.0, 2.0, 16.58], [-2.0, 2.0, 16.58], [-2.0, 3.99, 17.99], [2.0, 3.99, 17.99], [0.0, 0.0, 19.4], [0.0, 3.99, 19.4], [-0.0, 5.99, 20.83], [-0.01, 2.0, 20.77], [-2.05, 5.92, 22.2], [-1.96, 2.07, 22.22], [-1.97, 4.01, 23.75], [1.99, 3.99, 23.46], [-0.21, 7.68, 25.05], [0.38, 4.12, 25.24], [-0.11, 1.91, 25.97], [-2.5, 5.26, 51.15], [-0.89, 2.88, 51.15], [-0.92, 4.58, 50.03], [-0.21, 1.3, 50.03], [0.82, 2.75, 48.76], [-2.37, 3.56, 48.76], [1.28, 3.07, 46.96], [-2.69, 3.1, 46.95], [1.19, 5.13, 47.0], [-0.76, 7.16, 46.99], [-2.71, 5.14, 46.53], [-0.77, 3.09, 46.54], [-0.7, 1.07, 44.92], [-0.68, 5.07, 44.92], [-2.95, 3.0, 44.92], [1.35, 3.34, 44.92], [-0.77, 3.05, 43.22], [-2.68, 5.14, 43.23], [3.23, 3.23, 42.87], [1.13, 5.13, 42.85], [-2.69, 3.08, 42.86], [1.3, 3.08, 42.86], [-2.59, 3.46, 41.03], [0.93, 2.95, 41.02], [-0.27, 0.97, 40.05], [-0.55, 4.7, 40.03], [-0.51, 7.04, 38.86], [1.34, 4.93, 38.85], [-0.65, 2.93, 38.78], [-2.51, 5.05, 38.78], [-2.54, 2.71, 37.6], [1.72, 2.97, 37.6], [2.92, 4.95, 36.61], [-0.59, 5.45, 36.61], [-0.7, 1.08, 34.77], [-0.7, 5.08, 34.78], [-0.86, 3.13, 34.78], [1.23, 1.23, 34.77], [-0.69, 7.14, 34.41], [1.22, 5.05, 34.42], [1.3, 3.06, 32.72], [-2.68, 3.08, 32.72], [-0.95, 5.0, 32.72], [-0.64, 1.34, 32.72], [1.22, 5.08, 31.11], [-0.72, 7.14, 31.01], [-0.68, 5.06, 30.67], [-0.71, 1.08, 30.68], [-2.75, 5.18, 30.62], [-0.8, 3.13, 30.69], [-0.4, 5.38, 28.84], [2.76, 4.98, 28.87], [1.94, 2.9, 27.76], [1.39, 6.38, 27.64], [1.02, 4.58, 26.6], [-0.46, 6.78, 26.29]], "largest_force_eV_per_A": 0.059}, "notes_on_the_results": {"warnings": ["BeTe's bare levels, and so the dipole, are those of its partly filled plane, and may be far from a real surface's. So may the line-up, where the crystals hardly bond.", "SrBi₂Ta₂O₉'s bare levels, and so the dipole, are those of its partly filled plane, and may be far from a real surface's. So may the line-up, where the crystals hardly bond."]}, "run_times": ["structure search with the learned potential PET-MAD and D3 (84 atoms): 308 s on 16 vCPUs (AMD EPYC).", "r²SCAN+rVV10 potentials and edges of a bulk crystal in our DFT code, 2 runs (2 to 28 atoms): 4 to 16 s each on 16 vCPUs (AMD EPYC).", "HSE06 band edges of a bulk crystal in our DFT code (2 atoms): 6 s on 16 vCPUs (Intel Xeon).", "HSE06 band edges of a bulk crystal in our DFT code (28 atoms): 33 s on 60 vCPUs (AMD EPYC).", "r²SCAN+rVV10 relaxation of a slab in our DFT code, 5 runs (28 to 84 atoms): 39 to 404 s each on 16 vCPUs (AMD EPYC, Intel Xeon).", "r²SCAN+rVV10 single point of a slab in our DFT code, 5 runs (28 to 84 atoms): 23 to 165 s each on 16 vCPUs (AMD EPYC, Intel Xeon)."]}